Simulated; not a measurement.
{"title": "O dissolved in NiAl, between its sites and at its vacancies", "series": ["Light impurities in NiAl, at Al vacancies", "Light impurities in NiAl, at Ni vacancies", "Light impurities in NiAl, between the sites", "O in intermetallic compounds, at vacancies", "O in intermetallic compounds, between the sites"], "method": "Plane-wave PAW DFT in VASP 6.6.1, in a neutral periodic cell of the ideal crystal, of fixed size, with no spin–orbit coupling. The supercells have no spin, though PBEsol tested the guest's main structures for a moment. The learned potentials PET-MAD-S 1.6 and PET-OMAD-S 1.0 proposed structures and shaped the optimiser's steps, and give none of the values. r²SCAN relaxed them with quicker settings: a coarse 2×2×2 k-mesh, a smearing of 0.2 eV, a cutoff of 400 eV, and softer PAW datasets, some with fewer semicore shells. Those also gave the guest's force constants, by central differences with the host held still. Its final energies are single points at 500 eV, with the recommended or harder datasets, on a 5×5×5 mesh in the coarse mesh's density (Harris's energy), extrapolated from a smearing of 0.1 eV to none. For those each structure was given any symmetry that it had within 0.1 Å, and stretched to those datasets' lattice, which was relaxed at 800 eV. r²SCAN+rVV10, PBEsol and RPBE gave single points at those structures on the coarse mesh, stretched to each one's own lattice (for r²SCAN+rVV10 only to first order, by the pressure), and take r²SCAN's correction for the mesh and its force constants. Each relaxed its own gases and elements.", "search": "Each potential relaxed the guest from starts all over the crystal and within 2.8 Å of each vacancy, and shook the lowest forms. Forms with a neighbour of another element in the vacancy, and the guest at that neighbour's site, were also sought. r²SCAN screened the unlike low ones by single points, and relaxed the likeliest. A lower form can be missed, and the guest meets no other defect or guest. Twenty random cases were searched again, harder and from another seed but with the same potentials. They gave no lower interstitial, and one trap that was 0.04 eV lower. ", "definitions": "A solution energy is that of putting one guest atom in the crystal, in the lowest form found, and is positive where that costs energy. It's static unless it has the zero-point energies, of the guest and the gas alone. At a vacancy the guest may take the empty site or lie beside it, and the removed atom joins its own pure element (face-centred cubic Al; face-centred cubic Ni), so those energies are lower in a crystal that is poor in that element, and the sites are not for one equilibrium. A binding energy is that gained when an interstitial guest meets a vacancy that is already there. A solubility is the guests per host atom in equilibrium with 1 bar of each named gas, for an ideal gas and guests that don't meet. Above about −2 it only says how far the guest's activity must fall for the solution to be dilute, and any compound that the guest forms with the host would cap it. Values at a temperature count the guest's own harmonic vibrations and its equivalent places, but not the host's vibrations, expansion, melting or changes of phase, which can be worth a decade or two. A relaxation volume is the defect's swelling of the crystal at a fixed shape: the rise in the cell's pressure times its volume, over the bulk modulus for an even scaling of the perfect crystal. A free crystal's can differ much where the crystal is anisotropic or its atoms shift under pressure, and a small one even in sign. The strain energy is roughly what the even swelling would release, and hasn't been taken off.", "known_errors": "We found no sound measurement for this sort of guest and host, so these values are unchecked. In tests, a still finer mesh moved solution and binding energies by up to 0.07 eV (6%) in eight cases, harder datasets at 600 eV by up to 0.04 eV (1%) in six, and a self-consistent density moved five solution energies by up to 0.03 eV (1%). Seventeen metals' vacancies were within 3% of a second program's. The fine mesh's own correction can be 0.6 eV (20 to 60%), so the other methods, which borrow it, aren't wholly independent. The cell's size wasn't tested. Relaxation volumes come from the coarse mesh, and were up to 12% off for five interstitials, and probably about 20% for copper's vacancy, though one doubtful test gave 50%.", "host": {"name": "NiAl", "structure": "CsCl type", "space_group": "Pm-3m (221)", "r²SCAN lattice constants, Å": [2.862, 2.862, 2.862], "r²SCAN bulk modulus, under a uniform stretch with no relaxation, GPa": 180, "supercell": "108 sites, about 12 Å or more from their images", "formation energy, eV per atom": {"r²SCAN": -0.69, "r²SCAN+rVV10": -0.69, "PBEsol": -0.68, "RPBE": -0.64}, "r²SCAN mean Bader charges, e": {"Ni": -1.88, "Al": 1.88}}, "forms": {"as an interstitial": {"solution energy, eV": {"from O₂ gas": {"static": {"r²SCAN": -0.55, "r²SCAN+rVV10": -0.63, "PBEsol": -0.63, "RPBE": -0.25}, "with zero-point energies": {"r²SCAN": -0.52, "r²SCAN+rVV10": -0.59, "PBEsol": -0.58, "RPBE": -0.2}}, "from H₂O, leaving H₂": {"static": {"r²SCAN": 1.94, "r²SCAN+rVV10": 1.86, "PBEsol": 2.01, "RPBE": 2.12}, "with zero-point energies": {"r²SCAN": 1.72, "r²SCAN+rVV10": 1.64, "PBEsol": 1.8, "RPBE": 1.92}}}, "agreement": "r²SCAN, r²SCAN+rVV10, PBEsol and RPBE put the static solution energy from O₂ gas from -0.63 to -0.25 eV, a spread of 69% of r²SCAN's value.", "log₁₀ of the solubility in this form": {"under O₂": {"100 °C": {"r²SCAN": 3.7, "r²SCAN+rVV10": 4.8, "PBEsol": 4.4, "RPBE": -0.7}, "400 °C": {"r²SCAN": 0.7, "r²SCAN+rVV10": 1.3, "PBEsol": 0.9, "RPBE": -1.8}, "800 °C": {"r²SCAN": -0.7, "r²SCAN+rVV10": -0.3, "PBEsol": -0.5, "RPBE": -2.3}}, "under H₂O and H₂": {"100 °C": {"r²SCAN": -24.6, "r²SCAN+rVV10": -23.5, "PBEsol": -26.0, "RPBE": -27.5}, "400 °C": {"r²SCAN": -13.9, "r²SCAN+rVV10": -13.3, "PBEsol": -14.7, "RPBE": -15.5}, "800 °C": {"r²SCAN": -8.7, "r²SCAN+rVV10": -8.4, "PBEsol": -9.3, "RPBE": -9.8}}}, "r²SCAN's lowest form": {"note": "This is the lowest form only without vibrations. With zero-point energies one whose nearest atoms are 2 Al and 4 Ni lies 0.01 eV under it, and the values with vibrations count that one.", "form": "The guest lies 1.6 Å from the nearest site, which is one of Ni.", "guest's nearest atoms' distances, Å": {"Al": [1.77, 1.77], "Ni": [1.92, 1.92]}, "guest's Bader charge, e": -1.54, "guest's Bader volume, Å³": 9.8, "quanta of the guest's vibrations, meV": [45, 62, 82], "relaxation volume, Å³": 11.2, "strain energy of the fixed cell, eV": 0.06, "atoms around the guest (x y z from it, Å)": "Al 0.00 1.58 0.80; Al 0.00 -1.58 0.80; Ni 1.72 0.00 -0.85; Ni -1.72 0.00 -0.85; Al 0.00 1.46 -2.18; Al 0.00 -1.46 -2.18; Ni -1.51 0.00 2.29; Ni 1.51 0.00 2.29; Ni -1.42 -2.87 -0.72; Ni 1.42 2.87 -0.72; Ni -1.42 2.87 -0.72; Ni 1.42 -2.87 -0.72; Al -2.89 -1.43 0.73; Al 2.89 1.43 0.73; Al 2.89 -1.43 0.73; Al -2.89 1.43 0.73"}, "other low forms": [{"static energy over that form, eV": {"r²SCAN": 0.02, "r²SCAN+rVV10": 0.03, "PBEsol": 0.13, "RPBE": 0.06}, "in r²SCAN": {"form": "The guest lies 1.43 Å from the nearest site, which is one of Al.", "guest's nearest atoms' distances, Å": {"Al": [1.73, 1.73], "Ni": [2.18, 2.18, 2.18, 2.18]}, "guest's Bader charge, e": -1.55, "guest's Bader volume, Å³": 9.9, "quanta of the guest's vibrations, meV": [10, 10, 105], "relaxation volume, Å³": 11.0, "strain energy of the fixed cell, eV": 0.05, "atoms around the guest (x y z from it, Å)": "Al 0.00 1.73 0.00; Al 0.00 -1.73 0.00; Ni -1.54 0.00 1.54; Ni 1.54 0.00 -1.54; Ni 1.54 0.00 1.54; Ni -1.54 0.00 -1.54; Al 0.00 -1.45 2.89; Al -2.89 -1.45 0.00; Al 2.89 1.45 0.00; Al 0.00 1.45 -2.89; Al 2.89 -1.45 0.00; Al 0.00 -1.45 -2.89; Al 0.00 1.45 2.89; Al -2.89 1.45 0.00"}}, {"static energy over that form, eV": {"r²SCAN": 0.06, "r²SCAN+rVV10": 0.05, "PBEsol": 0.04, "RPBE": 0.12}, "in r²SCAN": {"form": "The guest lies 1.47 Å from the nearest site, which is one of Ni.", "guest's nearest atoms' distances, Å": {"Al": [1.82, 1.99, 1.99], "Ni": [1.89, 1.89]}, "guest's Bader charge, e": -1.63, "guest's Bader volume, Å³": 9.9, "quanta of the guest's vibrations, meV": [27, 55, 73], "relaxation volume, Å³": 9.9, "strain energy of the fixed cell, eV": 0.04, "atoms around the guest (x y z from it, Å)": "Al 1.29 0.00 1.29; Ni -0.33 -1.83 -0.33; Ni -0.33 1.83 -0.33; Al -1.61 0.00 1.17; Al 1.17 0.00 -1.61; Al -1.73 0.00 -1.73; Ni -0.23 1.44 2.69; Ni -0.23 -1.44 2.69; Ni 2.69 1.44 -0.23; Ni 2.69 -1.44 -0.23; Al 1.21 -2.90 1.21; Al 1.21 2.90 1.21; Ni -3.08 1.42 -0.24; Ni -3.08 -1.42 -0.24; Ni -0.24 1.42 -3.08; Ni -0.24 -1.42 -3.08"}}]}, "at the Al vacancy": {"lone vacancy's formation energy, eV": {"r²SCAN": 2.31, "r²SCAN+rVV10": 2.35, "PBEsol": 2.21, "RPBE": 2.06}, "solution energy, with the making of the vacancy, eV": {"from O₂ gas": {"static": {"r²SCAN": 0.21, "r²SCAN+rVV10": 0.13, "PBEsol": 0.09, "RPBE": 0.47}, "with zero-point energies": {"r²SCAN": 0.23, "r²SCAN+rVV10": 0.15, "PBEsol": 0.11, "RPBE": 0.48}}, "from H₂O, leaving H₂": {"static": {"r²SCAN": 2.7, "r²SCAN+rVV10": 2.62, "PBEsol": 2.73, "RPBE": 2.83}, "with zero-point energies": {"r²SCAN": 2.46, "r²SCAN+rVV10": 2.38, "PBEsol": 2.5, "RPBE": 2.61}}}, "binding energy, eV": {"static": {"r²SCAN": 1.55, "r²SCAN+rVV10": 1.59, "PBEsol": 1.49, "RPBE": 1.35}, "with zero-point energies": {"r²SCAN": 1.57, "r²SCAN+rVV10": 1.61, "PBEsol": 1.52, "RPBE": 1.37}}, "agreement": "r²SCAN, r²SCAN+rVV10, PBEsol and RPBE put the static binding energy from 1.35 to 1.59 eV, a spread of 15% of r²SCAN's value.", "log₁₀ of the vacancies per host atom that would trap half of the guests": {"100 °C": {"r²SCAN": -20.5, "r²SCAN+rVV10": -21.1, "PBEsol": -20.1, "RPBE": -18.1}, "400 °C": {"r²SCAN": -11.0, "r²SCAN+rVV10": -11.3, "PBEsol": -10.9, "RPBE": -9.7}, "800 °C": {"r²SCAN": -6.6, "r²SCAN+rVV10": -6.8, "PBEsol": -6.6, "RPBE": -5.8}}, "the lone vacancy, in r²SCAN": "Its lowest form found isn't the plain one. Site with no atom of its own within 0.7 Å: Ni (2.5 Å from the emptied site). An atom of Ni (0.1 Å from the emptied site) stands on a site of Al.", "in r²SCAN": {"form": "The guest lies 1.19 Å from the nearest site, which is one of Ni. Site with no atom of its own within 0.7 Å: Ni (1.2 Å from the guest). An atom of Ni (3.3 Å from the guest) stands on a site of Al.", "guest's nearest atoms' distances, Å": {"Al": [1.95, 1.97, 1.98, 1.98], "Ni": [1.96]}, "guest's Bader charge, e": -1.71, "guest's Bader volume, Å³": 11.5, "quanta of the guest's vibrations, meV": [39, 44, 51], "relaxation volume, Å³": -2.6, "strain energy of the fixed cell, eV": 0.0, "atoms around the guest (x y z from it, Å)": "Al -1.38 0.04 1.38; Ni -0.01 1.96 0.01; Al 1.39 0.19 -1.39; Al 1.40 0.21 1.39; Al -1.39 0.21 -1.40; Ni -0.01 -1.20 -2.92; Ni 2.92 -1.20 0.01; Ni -2.96 -1.17 -0.03; Ni 0.03 -1.17 2.96; Al -1.40 -2.59 -1.30; Al 1.30 -2.59 1.40; Ni -1.40 -2.58 1.40; Ni -0.01 1.64 2.85; Ni -2.85 1.64 0.01; Al 1.42 -2.62 -1.42; Ni 2.86 1.64 0.00; Ni 0.00 1.64 -2.86"}}, "at the Ni vacancy": {"lone vacancy's formation energy, eV": {"r²SCAN": 1.12, "r²SCAN+rVV10": 1.15, "PBEsol": 1.15, "RPBE": 1.06}, "solution energy, with the making of the vacancy, eV": {"from O₂ gas": {"static": {"r²SCAN": -0.96, "r²SCAN+rVV10": -1.05, "PBEsol": -0.95, "RPBE": -0.5}, "with zero-point energies": {"r²SCAN": -0.94, "r²SCAN+rVV10": -1.03, "PBEsol": -0.93, "RPBE": -0.49}}, "from H₂O, leaving H₂": {"static": {"r²SCAN": 1.53, "r²SCAN+rVV10": 1.44, "PBEsol": 1.69, "RPBE": 1.86}, "with zero-point energies": {"r²SCAN": 1.29, "r²SCAN+rVV10": 1.2, "PBEsol": 1.45, "RPBE": 1.64}}}, "binding energy, eV": {"static": {"r²SCAN": 1.52, "r²SCAN+rVV10": 1.56, "PBEsol": 1.47, "RPBE": 1.32}, "with zero-point energies": {"r²SCAN": 1.54, "r²SCAN+rVV10": 1.59, "PBEsol": 1.5, "RPBE": 1.35}}, "agreement": "r²SCAN, r²SCAN+rVV10, PBEsol and RPBE put the static binding energy from 1.32 to 1.56 eV, a spread of 16% of r²SCAN's value.", "log₁₀ of the vacancies per host atom that would trap half of the guests": {"100 °C": {"r²SCAN": -20.5, "r²SCAN+rVV10": -21.1, "PBEsol": -20.1, "RPBE": -18.1}, "400 °C": {"r²SCAN": -11.2, "r²SCAN+rVV10": -11.5, "PBEsol": -11.0, "RPBE": -9.8}, "800 °C": {"r²SCAN": -6.8, "r²SCAN+rVV10": -7.0, "PBEsol": -6.8, "RPBE": -6.0}}, "in r²SCAN": {"form": "The guest lies 1.18 Å from the nearest site, which is one of Ni. Site with no atom of its own within 0.7 Å: Ni (1.2 Å from the guest).", "guest's nearest atoms' distances, Å": {"Al": [1.97, 1.97, 1.97, 1.97], "Ni": [1.98]}, "guest's Bader charge, e": -1.71, "guest's Bader volume, Å³": 11.6, "quanta of the guest's vibrations, meV": [41, 41, 48], "relaxation volume, Å³": 0.7, "strain energy of the fixed cell, eV": 0.0, "atoms around the guest (x y z from it, Å)": "Al 1.39 -0.21 1.39; Al -1.39 -0.21 -1.39; Al -1.39 -0.21 1.39; Al 1.39 -0.21 -1.39; Ni 0.00 -1.98 0.00; Ni 0.00 1.18 2.93; Ni -2.93 1.18 0.00; Ni 2.93 1.18 0.00; Ni 0.00 1.18 -2.93; Al -1.41 2.60 1.41; Al 1.41 2.60 -1.41; Al 1.41 2.60 1.41; Al -1.41 2.60 -1.41; Ni 0.00 -1.66 -2.86; Ni 2.86 -1.66 0.00; Ni -2.86 -1.66 0.00; Ni 0.00 -1.66 2.86"}}}, "run_times": ["a perfect crystal, relaxed in r²SCAN in VASP, 4 runs (1 to 2 atoms): 49 to 99 s each on 32 vCPUs (AMD EPYC).", "a perfect crystal, relaxed in PBEsol in VASP, 3 runs (1 to 2 atoms): 27 to 43 s each on 32 vCPUs (AMD EPYC, Intel Xeon).", "a perfect crystal, relaxed in RPBE in VASP, 3 runs (1 to 2 atoms): 27 to 74 s each on 32 vCPUs (AMD EPYC, Intel Xeon).", "a perfect crystal, relaxed in r²SCAN+rVV10 in VASP, 3 runs (1 to 2 atoms): 52 to 110 s each on 32 vCPUs (AMD EPYC, Intel Xeon).", "a reference gas, relaxed in r²SCAN in VASP, with its vibrations, 3 runs (2 to 3 atoms): 197 to 478 s each on 16 vCPUs (AMD EPYC).", "a reference gas, relaxed in PBEsol in VASP, with its vibrations, 3 runs (2 to 3 atoms): 195 to 297 s each on 16 vCPUs (AMD EPYC, Intel Xeon).", "a reference gas, relaxed in RPBE in VASP, with its vibrations, 3 runs (2 to 3 atoms): 90 to 297 s each on 16 vCPUs (AMD EPYC, Intel Xeon).", "a reference gas, relaxed in r²SCAN+rVV10 in VASP, with its vibrations, 3 runs (2 to 3 atoms): 550 to 1,077 s each on 16 vCPUs (AMD EPYC).", "single points in r²SCAN and r²SCAN+rVV10 in VASP, with Bader charges by critic2, and r²SCAN's levels on the fine mesh, 10 runs (107 to 109 atoms): 1,374 to 4,428 s each on 32 vCPUs (AMD EPYC, Intel Xeon).", "a PBEsol single point in VASP, on the coarse mesh, 10 runs (107 to 109 atoms): 462 to 786 s each on 16 vCPUs (AMD EPYC, Intel Xeon).", "a RPBE single point in VASP, on the coarse mesh, 10 runs (107 to 109 atoms): 502 to 1,183 s each on 16 vCPUs (AMD EPYC, Intel Xeon).", "a search for forms and paths with the learned potential PET-MAD-S 1.6, which only proposes structures (109 atoms): 491 s on 8 vCPUs (AMD EPYC).", "a search for forms and paths with the learned potential PET-OMAD-S 1.0, which only proposes structures (109 atoms): 1,194 s on 8 vCPUs (AMD EPYC).", "the choice of the next runs, with any further paths from the learned potential PET-MAD-S 1.6, 8 runs: 1 to 33 s each on 4 vCPUs (AMD EPYC, Intel Xeon).", "a r²SCAN single point in VASP, to screen a proposed structure, 21 runs (107 to 109 atoms): 458 to 1,859 s each on 16 vCPUs (AMD EPYC, Intel Xeon).", "a r²SCAN relaxation in VASP, with the guest's force constants, 7 runs (108 to 109 atoms): 1,365 to 5,705 s each on 32 vCPUs (AMD EPYC, Intel Xeon).", "a r²SCAN search for a saddle in VASP, with the guest's force constants and a descent to its ends, 4 runs (109 atoms): 1,729 to 5,479 s each on 32 vCPUs (AMD EPYC, Intel Xeon).", "a r²SCAN search for a saddle in VASP, from an elastic band, with the guest's force constants and a descent to its ends (109 atoms): 5,671 s on 32 vCPUs (AMD EPYC).", "PBEsol single points in VASP, with and without spin, 4 runs (108 to 109 atoms): 1,248 to 1,802 s each on 16 vCPUs (AMD EPYC).", "a search for single sites' forms with the learned potential PET-MAD-S 1.6, which only proposes structures, 2 runs (107 atoms): 246 to 371 s each on 4 vCPUs (AMD EPYC).", "a search for single sites' forms with the learned potential PET-OMat-S 1.0, which only proposes structures, 2 runs (107 atoms): 236 to 317 s each on 4 vCPUs (AMD EPYC).", "a r²SCAN relaxation in VASP, 2 runs (107 atoms): 1,258 to 2,223 s each on 32 vCPUs (AMD EPYC).", "a search for the guest's forms at a vacancy with the learned potential PET-MAD-S 1.6, which only proposes structures, 4 runs (108 atoms): 221 to 432 s each on 8 vCPUs (AMD EPYC, Intel Xeon).", "a search for the guest's forms at a vacancy with the learned potential PET-OMAD-S 1.0, which only proposes structures, 2 runs (108 atoms): 89 to 263 s each on 8 vCPUs (AMD EPYC, Intel Xeon)."]}